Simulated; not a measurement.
{"material": "amorphous La₅₂Si₄₈ oxynitride with 32% N", "family": "silicate, aluminate and oxynitride glasses", "design": {"Al": 0, "Mg": 0, "Sr": 0, "La": 52, "Y": 0, "Sc": 0, "Ta": 0, "Ti": 0, "nitrogen": 32}, "nominal_atomic_percent": {"La": 20.8, "Si": 19.2, "O": 40.8, "N": 19.2}, "method": "One small cell of this glass, which a learned potential quenched from the melt. r²SCAN in the DFT code relaxed the atoms without spin, in a cell whose volume the potential had set, and HSE06 was run on the result. A gap lies between a cell's highest filled and lowest empty levels at Γ, so tail and defect states count. The formation energy is from the elements' crystals and O₂ and N₂ molecules, with no correction. The quench is many orders of magnitude faster than any real melt's, and the glass has no hydrogen or pores, so a deposited film may be denser or lighter. This composition may crystallise, unmix or lose nitrogen when it is really melted.", "check_against_measurements": "None of these values has been checked against measurements.", "atoms_in_the_cell": {"La": 17, "N": 15, "O": 33, "Si": 15}, "shows_crystalline_order": false, "formation_energy_ev_per_atom": -2.757, "r2scan_gap_ev": 2.985, "hse06_gap_ev": 3.956, "relaxation": {"converged": true, "steps": 9, "energy_change_ev": -0.173, "largest_force_left_ev_per_angstrom": 0.039}, "structure_from_the_learned_potential": {"cubic_cell_side_angstrom": 10.558, "positions_angstrom": {"La": [[8.289, 3.371, 7.738], [0.448, 1.787, 5.549], [6.772, 1.666, 4.716], [1.237, 5.829, 5.963], [2.321, 8.025, 0.24], [8.389, 8.511, 4.258], [5.369, 5.55, 3.839], [0.525, 0.238, 2.102], [5.674, 10.235, 9.017], [9.105, 8.5, 10.315], [5.451, 6.097, 9.564], [1.877, 0.968, 9.292], [4.193, 2.8, 7.125], [1.708, 4.424, 2.022], [8.273, 4.079, 1.613], [3.21, 8.283, 4.121], [5.134, 2.505, 0.593]], "N": [[9.555, 4.516, 9.939], [9.98, 4.143, 5.634], [4.326, 1.046, 3.211], [7.072, 9.937, 5.97], [7.097, 9.456, 2.335], [9.679, 5.648, 3.134], [9.841, 9.546, 6.276], [4.842, 10.057, 0.792], [9.999, 1.871, 9.299], [7.997, 6.277, 5.453], [1.65, 3.433, 10.183], [9.211, 6.628, 8.092], [8.272, 10.277, 8.61], [0.399, 7.65, 4.575], [2.009, 8.344, 6.474]], "O": [[4.592, 9.237, 6.874], [6.367, 2.353, 6.838], [4.988, 7.558, 2.135], [2.078, 2.717, 3.876], [9.896, 8.328, 2.21], [3.948, 3.731, 2.391], [0.654, 9.745, 0.049], [6.866, 5.244, 7.81], [3.788, 4.437, 8.674], [7.057, 1.814, 2.071], [8.735, 0.295, 0.66], [3.731, 7.196, 8.379], [5.583, 7.811, 4.916], [6.492, 8.18, 10.513], [1.228, 5.423, 8.437], [7.646, 4.069, 3.966], [2.709, 1.212, 1.069], [3.251, 5.972, 4.618], [2.039, 1.852, 7.097], [3.05, 9.545, 8.858], [1.561, 6.799, 2.316], [6.224, 4.594, 0.714], [2.632, 9.504, 2.224], [7.279, 1.968, 9.763], [0.244, 6.921, 10.253], [6.686, 7.716, 7.417], [1.267, 10.213, 4.563], [8.933, 0.512, 3.322], [10.331, 2.801, 1.354], [4.374, 1.546, 9.115], [4.685, 3.21, 4.755], [2.921, 5.708, 0.125], [8.768, 1.397, 6.375]], "Si": [[5.842, 8.776, 1.404], [0.094, 7.077, 2.999], [8.602, 1.01, 9.674], [10.252, 5.847, 9.143], [3.706, 0.173, 1.884], [7.812, 6.454, 7.147], [0.69, 9.02, 5.586], [7.846, 0.379, 2.083], [6.005, 8.652, 6.226], [10.529, 3.162, 10.276], [3.7, 2.569, 3.586], [8.524, 10.373, 6.883], [3.227, 8.519, 7.601], [2.399, 4.747, 9.464], [8.9, 5.034, 4.632]]}}, "structure_relaxed_by_dft": {"cubic_cell_side_angstrom": 10.558, "positions_angstrom": {"La": [[8.307, 3.363, 7.722], [0.429, 1.74, 5.493], [6.763, 1.647, 4.719], [1.261, 5.802, 6.021], [2.298, 8.029, 0.199], [8.398, 8.506, 4.266], [5.417, 5.527, 3.912], [0.552, 0.2, 2.104], [5.669, 10.288, 8.99], [9.062, 8.503, 10.333], [5.46, 6.106, 9.582], [1.857, 1.015, 9.26], [4.165, 2.853, 7.085], [1.749, 4.39, 1.984], [8.3, 4.059, 1.639], [3.243, 8.273, 4.103], [5.179, 2.485, 0.593]], "N": [[9.521, 4.514, 9.938], [9.996, 4.163, 5.666], [4.354, 1.011, 3.164], [7.108, 9.911, 6.022], [7.105, 9.453, 2.331], [9.613, 5.678, 3.148], [9.876, 9.608, 6.219], [4.867, 10.073, 0.758], [9.983, 1.886, 9.303], [7.958, 6.246, 5.489], [1.634, 3.461, 10.138], [9.114, 6.667, 8.163], [8.312, 10.244, 8.631], [0.386, 7.581, 4.63], [2.023, 8.298, 6.5]], "O": [[4.579, 9.242, 6.858], [6.342, 2.373, 6.815], [4.994, 7.579, 2.124], [2.1, 2.679, 3.833], [9.963, 8.346, 2.248], [3.986, 3.696, 2.374], [0.675, 9.751, 0.043], [6.811, 5.215, 7.842], [3.68, 4.561, 8.514], [7.074, 1.809, 2.072], [8.766, 0.311, 0.679], [3.732, 7.312, 8.515], [5.618, 7.873, 4.882], [6.514, 8.162, 10.518], [1.158, 5.502, 8.473], [7.654, 4.025, 4.009], [2.704, 1.207, 1.046], [3.339, 5.948, 4.635], [2.004, 1.922, 7.044], [2.994, 9.633, 8.821], [1.564, 6.75, 2.342], [6.251, 4.581, 0.68], [2.665, 9.472, 2.179], [7.236, 1.875, 9.756], [0.183, 6.942, 10.3], [6.615, 7.683, 7.432], [1.35, 10.122, 4.542], [8.949, 0.513, 3.33], [10.371, 2.81, 1.349], [4.358, 1.601, 9.085], [4.693, 3.155, 4.732], [2.933, 5.686, 0.112], [8.766, 1.403, 6.419]], "Si": [[5.851, 8.785, 1.385], [0.102, 7.057, 3.025], [8.614, 0.991, 9.685], [10.183, 5.88, 9.181], [3.707, 0.165, 1.831], [7.75, 6.439, 7.176], [0.72, 8.978, 5.591], [7.862, 0.374, 2.095], [6.005, 8.656, 6.239], [10.516, 3.178, 10.268], [3.716, 2.53, 3.553], [8.556, 10.371, 6.913], [3.218, 8.561, 7.628], [2.363, 4.788, 9.423], [8.891, 5.022, 4.665]]}}, "run_times": ["a learned potential's quench at 7 K/ps in LAMMPS, 4 melts to a run, 4 runs (400 atoms): 4,205 to 4,243 s each on 4 vCPUs (AMD EPYC).", "a learned potential's quench of 6 small cells in LAMMPS (80 atoms): 238 s on 4 vCPUs (AMD EPYC).", "r²SCAN relaxation, 6 runs (80 atoms): 36 to 83 s each on 16 vCPUs (AMD EPYC, Intel Xeon).", "r²SCAN single point, 6 runs (80 atoms): 7 to 17 s each on 16 vCPUs (AMD EPYC, Intel Xeon).", "HSE06 single point, 6 runs (80 atoms): 14 to 56 s each on 16 vCPUs (AMD EPYC, Intel Xeon)."]}